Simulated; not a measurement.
{"formula": "BaTe3O8", "space_group": "C2/c", "property": "Bader charges", "method": {"name": "r²SCAN, with Bader's analysis of the density", "program": "our DFT code", "known_error": "In our tests on over 100 crystals, our DFT code's and VASP's mean charges of an element differed by 0.01 e in the median, and by about 0.3 e at most, in perchlorates, where our DFT code's match a calculation with all the electrons."}, "notes": ["Sites are numbered by element in the order of the structure's list, and are given only where an element's atoms differ by 0.05 e or more.", "A Bader charge is not an oxidation state: in a salt it's usually smaller, and in an alloy it also counts how the atoms share the space.", "Our own script averages the atoms' charges, and gives any maximum of the density on a bond between two like atoms of a non-metal or metalloid to those atoms.", "The values leave out spin–orbit coupling.", "The remaining notes are on the crystal's structure and ground state.", "The gap in r²SCAN is typically 20 to 30% too narrow, by our tests."], "caution": "The crystal's structure or ground state is in some doubt; see the notes after the results.", "structure": {"cell": {"a": 13.281, "b": 6.338, "c": 10.014, "beta": 115.09}, "sites": [["Ba", "4e", 0, 0.4436, 0.25], ["Te", "4a", 0, 0, 0], ["Te", "8f", 0.2076, 0.0958, 0.8578], ["O", "8f", 0.0853, 0.1919, 0.6641], ["O", "8f", 0.0863, 0.2267, 0.1018], ["O", "8f", 0.1039, 0.0648, 0.406], ["O", "8f", 0.1943, 0.3813, 0.907]], "relaxed_in": "r²SCAN", "starting_structure": "a guess, made by putting other elements into another crystal's structure, and relaxing or resizing it with learned potentials"}, "values": {"mean_charges_e": {"Ba": 1.67, "Te": 2.75, "O": -1.24}, "charges_of_unlike_sites_e": {"Te1": 3.4, "Te2": 2.42}, "mean_basin_volumes_Å3": {"Ba": 24.3, "Te": 15.6, "O": 15.0}}, "ground_state": {"method": "r²SCAN", "program": "our DFT code", "energy_above_hull_meV_per_atom": 17, "magnetic_order": "none"}, "notes_on_the_results": {"notes": ["The remaining notes are on the crystal's structure and ground state.", "Another structure of this formula, one built by analogy in space group P4_2/m, lies 7 meV per atom below the crystal."]}, "run_times": {"this_property": ["Our DFT code, r²SCAN single point with Bader charges (24 atoms, 100 k-points): 12 s on 16 vCPUs (AMD EPYC)."]}}